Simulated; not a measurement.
{"formula": "AgGa5Te8", "space_group": "C2", "property": "Seebeck coefficient against doping and temperature", "of": {"carriers": "holes"}, "method": {"name": "Boltzmann equation at a constant relaxation time, on HSE06's bands with spin–orbit coupling, as our own script fitted them to its levels and r²SCAN's", "program": "The DFT code and BoltzTraP2 26.3.1", "known_error": "In our tests on 16 doped crystals with gaps under 1 eV in r²SCAN, it missed 66 measured coefficients by 20 μV/K in the median, and nine in ten by under 70. Our checks add no k-points between the lines that a note describes, so a value can occasionally be off by several times what they show, above all where many bands cross near an edge, as in a supercell."}, "notes": ["Each mass is that of one parabolic band with as many holes and the same conductivity or Seebeck coefficient. Those are of the holes alone, and count the undoped crystal's own among them.", "The values without an axis are for grains of all orientations side by side. In so low a symmetry the axes are the conductivity's principal ones, which are found anew at each doping and temperature.", "While one sign of carrier conducts, the coefficient depends on how the relaxation time changes with energy, and not on its length. The second set of values has scattering in proportion to the density of states, which in doped crystals missed measurements by more, nearly always falling short, and sometimes had the wrong sign.", "Doping only moves the Fermi level in the static crystal's bands, which is crude at 10²¹ per cm³. Phonon drag and polarons are left out, and whether the crystal can be so doped or so heated isn't calculated.", "The remaining notes are on the crystal's structure and ground state.", "The ground state's two gaps alone don't show whether spin–orbit coupling has inverted the bands.", "r²SCAN+rVV10 puts Cu's and Ag's filled d levels too high, so such a compound's gap is typically 0.6 to 1.1 eV too narrow, and can close.", "With spin–orbit coupling a gap in r²SCAN+rVV10 is usually too narrow, unless the bands are inverted, so it needn't be nearer the real one than the gap without."], "caution": "Some of these results are doubtful; see the notes after them.", "values": {"net_doping_per_cm3": [1e+18, 1e+19, 1e+20, 1e+21], "seebeck_coefficient_microvolt_per_K": {"300 K": [384, 211, 111, 33], "600 K": [530, 353, 190, 60], "900 K": [18, 400, 242, 80]}, "seebeck_coefficient_with_scattering_by_density_of_states_microvolt_per_K": {"300 K": [281, 106, 37, 14], "600 K": [354, 224, 87, 25], "900 K": [-283, 200, 138, 35]}, "seebeck_coefficient_by_axis_microvolt_per_K": {"best conducting": {"300 K": [364, 190, 111, 30], "600 K": [514, 340, 197, 56], "900 K": [-49, 406, 246, 77]}, "second": {"300 K": [391, 222, 107, 35], "600 K": [533, 356, 195, 63], "900 K": [61, 410, 246, 84]}, "third": {"300 K": [410, 233, 115, 36], "600 K": [545, 366, 178, 61], "900 K": [58, 382, 231, 81]}}, "conductivity_over_relaxation_time_1e18_per_ohm_m_s": {"300 K": [0.063, 0.56, 4.3, 34], "600 K": [0.047, 0.46, 4.1, 32], "900 K": [0.12, 0.41, 3.8, 29]}, "conductivity_over_relaxation_time_by_axis_1e18_per_ohm_m_s": {"best conducting": {"300 K": [0.086, 0.73, 4.6, 41], "600 K": [0.054, 0.52, 4.6, 37], "900 K": [0.14, 0.46, 4.3, 34]}, "second": {"300 K": [0.055, 0.5, 4.2, 33], "600 K": [0.045, 0.43, 3.9, 31], "900 K": [0.12, 0.39, 3.6, 29]}, "third": {"300 K": [0.048, 0.46, 4.1, 28], "600 K": [0.042, 0.41, 3.8, 26], "900 K": [0.11, 0.38, 3.4, 24]}}, "undoped_seebeck_coefficient_microvolt_per_K": {"300 K": -447, "600 K": -276, "900 K": -204}, "undoped_seebeck_coefficient_with_scattering_by_density_of_states_microvolt_per_K": {"300 K": -807, "600 K": -458, "900 K": -321}, "undoped_seebeck_coefficient_by_axis_microvolt_per_K": {"best conducting": {"300 K": null, "600 K": -329, "900 K": -256}, "second": {"300 K": -410, "600 K": -225, "900 K": -162}, "third": {"300 K": -475, "600 K": -250, "900 K": -174}}, "undoped_conductivity_over_relaxation_time_1e18_per_ohm_m_s": {"300 K": 1.5e-05, "600 K": 0.011, "900 K": 0.14}, "undoped_conductivity_over_relaxation_time_by_axis_1e18_per_ohm_m_s": {"best conducting": {"300 K": 2e-05, "600 K": 0.014, "900 K": 0.17}, "second": {"300 K": 1.4e-05, "600 K": 0.01, "900 K": 0.13}, "third": {"300 K": 1.2e-05, "600 K": 0.0095, "900 K": 0.12}}, "undoped_carriers_of_each_sign_per_cm3": {"300 K": 67000000000000.0, "600 K": 6.1e+16, "900 K": 9e+17}, "fermi_level_below_the_valence_band_top_eV": {"300 K": [-0.04, 0.02, 0.13, 0.36], "600 K": [-0.17, -0.05, 0.09, 0.35], "900 K": [-0.3, -0.15, 0.04, 0.33]}, "conductivity_mass_in_electron_masses": {"300 K": [0.45, 0.5, 0.65, 0.83], "600 K": [0.61, 0.62, 0.69, 0.89], "900 K": [0.71, 0.71, 0.75, 0.97]}, "seebeck_mass_in_electron_masses": {"300 K": [0.42, 0.49, 0.88, 1.1], "600 K": [0.75, 0.78, 0.95, 1.0], "900 K": [0.91, 0.92, 0.98, 0.93]}, "highest_power_factor_over_relaxation_time_1e10_W_per_m_K2_s": {"300 K": 6.3, "600 K": 18, "900 K": 28}, "doping_at_that_power_factor_per_cm3": {"300 K": 3e+20, "600 K": 3e+20, "900 K": 3e+20}, "seebeck_coefficient_at_that_power_factor_microvolt_per_K": {"300 K": 74, "600 K": 123, "900 K": 154}, "with_a_coefficient_of_at_least_100_microvolt_per_K": {"highest_power_factor_over_relaxation_time_1e10_W_per_m_K2_s": {"300 K": 5.7}, "doping_at_that_power_factor_per_cm3": {"300 K": 1e+20}, "seebeck_coefficient_at_that_power_factor_microvolt_per_K": {"300 K": 100}}, "gap_of_these_bands_eV": 0.56}, "structure": {"cell": {"a": 8.497, "b": 11.877, "c": 8.516, "beta": 90.36}, "sites": [["Ag", "2a", 0, 0, 0], ["Ga", "2a", 0, 0.4835, 0], ["Ga", "2b", 0, 0.01, 0.5], ["Ga", "2b", 0, 0.4949, 0.5], ["Ga", "4c", 0.2358, 0.2465, 0.2515], ["Te", "4c", 0.0073, 0.6277, 0.2477], ["Te", "4c", 0.0265, 0.1368, 0.7435], ["Te", "4c", 0.2435, 0.8669, 0.4822], ["Te", "4c", 0.2477, 0.3569, 0.9876]], "relaxed_in": "r²SCAN+rVV10", "starting_structure": "a guess, made by putting other elements into another crystal's structure, and relaxing or resizing it with learned potentials"}, "ground_state": {"method": "r²SCAN+rVV10", "program": "dft", "energy_above_hull_meV_per_atom": 0, "magnetic_order": "none"}, "notes_on_the_results": {"notes": ["The bands are r²SCAN's, corrected by a fit to HSE06's own levels at 35 k-points. Near the edges the fit misses a point that is left out of it by about 3 meV, on average.", "The bands have a gap of 0.56 eV, against a gap of 0.20 eV in r²SCAN with spin–orbit coupling. HSE06 was made self-consistent on a thin k-mesh, which can widen a narrow gap by about 0.05 eV.", "Within 0.3 eV of their top, the valence bands have maxima at Γ (one valley) and at Γ (one valley, 0.13 eV lower).", "The sums count the calculated bands' states within 1.2 eV of the band edges, with BoltzTraP2's limit on the Fermi function's argument (fd._FD_XMAX) set to 60. For the second set, our script finds the mean squared velocity at each energy in bins of 0.005 meV, on up to eight randomly shifted k-meshes.", "BoltzTraP2 interpolated the bands from 1,072 k-points that symmetry leaves distinct, and misses further points near the edges by about 1 meV. The crystal's lattice planes lie up to 8.5 Å apart, so each k-point near a band edge was put on a line of 20 across the zone, at right angles to those planes. As a check, the sums were repeated with lines of half as many, and with a Fourier series that is smoother from one line to the next, each time with other random shifts. That changes the given tables of Seebeck coefficients and conductivities by 4% or less, with a coefficient's size taken as at least 86 μV/K and at most 500. Any that it changes by over 5%, or doesn't give, is null, as is an axis's coefficient wherever its conductivity is. So is any mass or power factor that rests on one, or itself changes by over 10%, or whose best doping isn't settled.", "The undoped crystal's own electrons and holes change the coefficient by 10 μV/K or more up to 10¹⁸ per cm³ at 600 K and up to 10¹⁹ at 900 K, and the second set's often at heavier doping and lower temperature too. Those values hang on the gap, and on giving electrons and holes the same relaxation time.", "The undoped values hang on the gap, and the coefficient above all on the assumption that electrons and holes have the same relaxation time. At 300 and 600 K they hold only for a perfect crystal, since a real one's defects can outnumber so few carriers.", "The highest power factor is sought among the dopings of 10¹⁷ to 10²¹ per cm³ that give the coefficient the carriers' own sign, and leave the Fermi level within 0.5 eV of the gap. At 300 K its coefficient is under 100 μV/K in size, so the carriers' own conduction of heat would leave a poor thermoelectric.", "The remaining notes are on the crystal's structure and ground state.", "An estimate puts this formula's other structure higher. It rests on a stored DFT result in the DFT code's r²SCAN, shifted by a fit to the scale of the DFT code's r²SCAN+rVV10. Only the shift depends on a structure that a learned potential relaxed."]}, "run_times": {"this_property": ["r²SCAN single point (14 atoms, 24 k-points): 19 s on 4 vCPUs (AMD EPYC).", "r²SCAN single point (14 atoms, 5×5×5 k-mesh): 33 s on 16 vCPUs (Intel Xeon).", "r²SCAN single point with band energies, 2 runs (14 atoms, 63 k-points): 20 s (bands at 13 k-points) and 42 s (bands at 113 k-points) on 16 vCPUs (AMD EPYC).", "r²SCAN single point with band energies (14 atoms, 63 k-points, bands at 5 k-points): 43 s on 4 vCPUs (AMD EPYC).", "r²SCAN+SOC single point with band energies, 7 runs (14 atoms, 48 k-points): from 19 s (bands at 5 k-points) to 2.0 min (bands at 58 k-points) on 16 vCPUs, summing to 7.2 min.", "Gaussian-process model of a hybrid's correction to the bands, 3 runs: 2 s each on 4 vCPUs (AMD EPYC), summing to 6 s.", "HSE06+SOC single point with band energies, 3 runs (14 atoms, 8 k-points, light settings): from 4.5 min (bands at 9 k-points) to 6.9 min (bands at 12 k-points) on 32 vCPUs (Intel Xeon), summing to 16 min.", "r²SCAN+SOC single point with band energies, 12 runs (14 atoms, 48 k-points): from 2.2 min (bands at 74 k-points) to 8.4 min (bands at 73 k-points) on 16 vCPUs (Intel Xeon), summing to 49 min.", "BoltzTraP2, band interpolation and Boltzmann transport, 3 runs (14 atoms, 18 bands): from 53 s to 1.7 min (both of those: 1,072 irreducible k-points) on 4 vCPUs (AMD EPYC), summing to 3.8 min.", "BoltzTraP2, band interpolation and search for valleys (14 atoms, 18 bands, 197 irreducible k-points): 15 s on 4 vCPUs (AMD EPYC).", "Together these used 25 vCPU-hours."]}}